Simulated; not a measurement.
{"series": "A film of polar (Pca2₁) HfO₂ (001), 8 cation planes thick, at the polar bulk's lattice, between O-ended IrO₂(100) electrodes, polarised upwards, with one O moved from the film's outermost layer into the electrode", "what_changes": "the defect's depth, from the bottom", "about": "These values are gathered from the members' own records, and the series may have further members that aren't given here. A pair of members is compared in the methods that have both. The methods disagree on it if two put it in opposite orders, each by more than any stated margin, and it's otherwise too close to tell if one is within that margin. Signs are counted likewise. A percentage is null where the mean size is within the margin. Agreement between methods doesn't show that they're right.", "quantities": [{"quantity": "the energy to make the defect, in eV", "methods_and_checks": ["Each is a shorted, periodic stack at 0 K, relaxed in r²SCAN+rVV10 in VASP from one domain, with interfaces that the learned potential PET-MAD proposed. The other methods are single points on that structure. The electrodes are strained onto the film, by amounts and in cells that can differ between members. An alloy is one ordered arrangement. A stack with an electrode of pure Fe, Co or Ni has collinear spin, and any other has no spin, even if it's magnetic. A defect can trade electrons with the electrodes, and a charged one is then a sheet of charge, which can cost more than a dilute one would. Against measurements of which electrode takes more oxygen from Hf₀.₅Zr₀.₅O₂, three of four pairs are in the right order, which just misses our mark. TiN rightly comes before RuO₂, Mo and Pt, but W wrongly comes after Pt, by 0.3 eV (9%). Faces of nearly the same energy can have very different barriers, and the search can miss a lower one. Between HfO₂, Hf₀.₅Zr₀.₅O₂ and ZrO₂ on one electrode, beyond the usual shift between those films, 30% of the barriers differed by over 0.25 eV (14% of their mean), and the worst by 2.5 eV, which can reverse the change on switching. So such a difference may come from the face that was found, and not from the film or electrode."], "members": [{"member": "at the bottom face", "note": "There is one in 79 Å², and the emptied site is 1.0 Å above the bottom cation plane and the atom is -3.1 Å above the bottom cation plane. It has doubts on a distorted electrode and a change in the film itself.", "r²SCAN+rVV10": 4.42, "PBEsol": 4.46, "LDA": 4.65, "RPBE": 4.2}, {"member": "at the top face", "note": "There is one in 79 Å², and the emptied site is 18.9 Å above the bottom cation plane and the atom is 22.0 Å above the bottom cation plane.", "r²SCAN+rVV10": 6.09, "PBEsol": 5.82, "LDA": 6.07, "RPBE": 5.5}], "agreement": {"margin": 0.05, "all methods": {"on_each_member's_sign": {"agree": 2, "disagree": 0}, "on_each_pair's_order": {"agree": 1, "disagree": 0}}, "PBEsol against r²SCAN+rVV10": {"on_each_member's_sign": {"agree": 2, "disagree": 0}, "on_each_pair's_order": {"agree": 1, "disagree": 0}, "mean_difference": -0.115, "mean_absolute_difference_as_percent_of_the_mean_size": 2.9, "mean_absolute_difference_in_changes_between_members_as_percent_of_their_mean_size": 18.6}, "LDA against r²SCAN+rVV10": {"on_each_member's_sign": {"agree": 2, "disagree": 0}, "on_each_pair's_order": {"agree": 1, "disagree": 0}, "mean_difference": 0.105, "mean_absolute_difference_as_percent_of_the_mean_size": 2.4, "mean_absolute_difference_in_changes_between_members_as_percent_of_their_mean_size": 15.0}, "RPBE against r²SCAN+rVV10": {"on_each_member's_sign": {"agree": 2, "disagree": 0}, "on_each_pair's_order": {"agree": 1, "disagree": 0}, "mean_difference": -0.405, "mean_absolute_difference_as_percent_of_the_mean_size": 7.7, "mean_absolute_difference_in_changes_between_members_as_percent_of_their_mean_size": 22.2}}}]}